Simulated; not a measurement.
{"formula": "MgGe2O5", "space_group": "C2/c", "property": "phonon spectrum", "method": {"name": "harmonic phonons by finite displacements in r²SCAN", "program": "Our DFT code for the forces and phonopy 4.13 for the interpolation, with our own scripts for the force constants and sums", "known_error": "In our tests of r²SCAN, 11 of 136 crystals with a measured structure had an imaginary mode, and in 7 crystals whose lowest mode was at 20i to 73i cm⁻¹, VASP's lay within 9 cm⁻¹ of it."}, "notes": ["The force constants are from frozen waves at 6 distinct wavevectors, on a superlattice that is at least 10 Å across.", "The LO–TO splitting is from Born charges and ε∞ found by perturbation theory in our DFT code with r²SCAN.", "The optical frequencies at Γ are without the shift of the longitudinal modes.", "The zone's boundary is listed only where a wave doubles the cell.", "The dispersion's lines are in the reciprocal axes of the conventional cell, and run from Γ up to the wave that doubles the primitive cell. A point with * is interpolated, which is least sure for the lowest branches, and can make a real mode imaginary. At ζ = 0 the longitudinal modes have their shift for that direction.", "A negative frequency is an imaginary one.", "Wavevectors q are in the reciprocal axes of the conventional cell. After ≡ comes the shortest equivalent one.", "The remaining notes are on the crystal's structure and ground state.", "The gap in r²SCAN is typically 20 to 30% too narrow, by our tests."], "caution": "Some of these results are doubtful; see the notes after them.", "structure": {"cell": {"a": 6.306, "b": 8.529, "c": 6.874, "beta": 113.87}, "sites": [["Mg", "4e", 0, 0.3217, 0.25], ["Ge", "4a", 0, 0, 0], ["Ge", "4e", 0, 0.6817, 0.25], ["O", "4e", 0, 0.0837, 0.25], ["O", "8f", 0.1262, 0.2007, 0.6181], ["O", "8f", 0.1867, 0.4492, 0.9331]], "relaxed_in": "r²SCAN", "starting_structure": "a guess, made by putting other elements into another crystal's structure, and relaxing or resizing it with learned potentials"}, "values": {"has_imaginary_modes": true, "most_imaginary_frequency_cm-1": -156, "most_imaginary_at": "Γ", "highest_frequency_cm-1": 911, "optical_frequencies_at_gamma_cm-1": [-156, -38, 81, 114, 117, 120, 175, 204, 208, 223, 224, 241, 262, 265, 271, 279, 284, 317, 325, 336, 346, 351, 353, 360, 412, 433, 448, 451, 472, 481, 485, 508, 526, 564, 582, 650, 687, 755, 760, 783, 784, 850, 876, 877, 895], "highest_longitudinal_frequency_at_gamma_cm-1": 908, "frequencies_at_zone_boundary_cm-1": {"q = (1/2, 1/2, 1/2)": [-101, -65, 48, 88, 102, 128, 150, 168, 179, 194, 209, 214, 223, 231, 241, 254, 256, 264, 270, 295, 299, 330, 335, 338, 344, 365, 388, 397, 425, 429, 472, 476, 486, 498, 526, 559, 576, 587, 666, 697, 761, 777, 813, 816, 852, 863, 885, 910], "q = (0, 0, 1/2)": [-79, -79, 42, 42, 111, 111, 147, 147, 174, 174, 175, 175, 231, 231, 244, 244, 263, 263, 303, 303, 324, 324, 338, 338, 366, 366, 393, 393, 447, 447, 463, 463, 486, 486, 520, 520, 574, 574, 704, 704, 760, 760, 783, 783, 881, 881, 895, 895], "q = (1, 0, 0) ≡ (0, 1, 0)": [-78, -62, 51, 76, 133, 155, 169, 178, 190, 195, 214, 217, 220, 226, 248, 248, 262, 270, 285, 291, 294, 298, 322, 358, 362, 363, 385, 420, 432, 445, 450, 460, 514, 521, 521, 535, 572, 600, 644, 683, 769, 788, 823, 832, 847, 874, 874, 904], "q = (1/2, 1/2, 0)": [-70, -67, 34, 67, 92, 130, 147, 170, 183, 188, 203, 204, 220, 227, 233, 246, 261, 270, 282, 292, 298, 300, 330, 332, 360, 381, 388, 409, 420, 430, 464, 482, 500, 514, 526, 546, 560, 611, 661, 684, 764, 779, 814, 819, 838, 880, 880, 911], "q = (1, 0, 1/2) ≡ (0, 1, 1/2)": [-45, -45, 103, 103, 135, 135, 175, 175, 194, 194, 215, 215, 223, 223, 232, 232, 270, 270, 294, 294, 302, 302, 332, 332, 369, 369, 395, 395, 440, 440, 468, 468, 504, 504, 532, 532, 568, 568, 670, 670, 781, 781, 828, 828, 851, 851, 896, 896]}, "dispersion_cm-1": {"(ζ, 0, 0)": {"ζ = 0": [-156, 0, 0, 0, 40, 81, 114, 120, 121, 175, 208, 215, 224, 224, 241, 262, 271, 278, 279, 286, 317, 325, 346, 346, 351, 353, 412, 431, 448, 451, 452, 472, 481, 485, 526, 564, 569, 582, 650, 687, 755, 783, 784, 809, 876, 877, 895, 901], "ζ = 1/2*": [-73, -69, 88, 100, 119, 123, 154, 167, 176, 189, 191, 204, 205, 226, 227, 234, 256, 275, 281, 286, 292, 315, 324, 344, 364, 384, 402, 405, 420, 436, 454, 484, 493, 497, 532, 542, 585, 593, 662, 684, 780, 786, 793, 812, 847, 874, 895, 900], "ζ = 1": [-78, -62, 51, 76, 133, 155, 169, 178, 190, 195, 214, 217, 220, 226, 248, 248, 262, 270, 285, 291, 294, 298, 322, 358, 362, 363, 385, 420, 432, 445, 450, 460, 514, 521, 521, 535, 572, 600, 644, 683, 769, 788, 823, 832, 847, 874, 874, 904]}, "(0, ζ, 0)": {"ζ = 0": [-156, -38, 0, 0, 0, 81, 117, 120, 138, 175, 204, 208, 223, 224, 261, 265, 271, 279, 284, 285, 325, 327, 336, 349, 351, 353, 360, 419, 433, 451, 472, 481, 485, 508, 526, 527, 564, 625, 650, 687, 755, 760, 783, 850, 861, 877, 892, 895], "ζ = 1/2*": [-129, -49, 43, 64, 97, 139, 161, 165, 170, 176, 192, 206, 214, 218, 233, 252, 270, 276, 292, 304, 311, 317, 317, 343, 359, 363, 375, 417, 434, 452, 467, 470, 501, 507, 526, 535, 562, 615, 647, 685, 760, 774, 801, 847, 848, 875, 886, 901], "ζ = 1": [-78, -62, 51, 76, 133, 155, 169, 178, 190, 195, 214, 217, 220, 226, 248, 248, 262, 270, 285, 291, 294, 298, 322, 358, 362, 363, 385, 420, 432, 445, 450, 460, 514, 521, 521, 535, 572, 600, 644, 683, 769, 788, 823, 832, 847, 874, 874, 904]}, "(0, 0, ζ)": {"ζ = 0": [-156, 0, 0, 0, 81, 114, 116, 120, 133, 175, 208, 213, 223, 224, 241, 262, 266, 271, 279, 317, 320, 325, 340, 346, 351, 353, 397, 412, 448, 451, 472, 481, 485, 487, 508, 526, 564, 582, 650, 745, 755, 773, 783, 784, 876, 877, 895, 896], "ζ = 1/4*": [-139, 29, 50, 82, 86, 95, 115, 134, 140, 184, 192, 198, 223, 241, 247, 250, 265, 272, 273, 315, 321, 335, 335, 343, 347, 369, 388, 409, 446, 450, 467, 473, 485, 487, 512, 525, 567, 580, 666, 737, 757, 763, 783, 785, 878, 880, 895, 896], "ζ = 1/2": [-79, -79, 42, 42, 111, 111, 147, 147, 174, 174, 175, 175, 231, 231, 244, 244, 263, 263, 303, 303, 324, 324, 338, 338, 366, 366, 393, 393, 447, 447, 463, 463, 486, 486, 520, 520, 574, 574, 704, 704, 760, 760, 783, 783, 881, 881, 895, 895]}}, "density_of_states": {"bin_width_cm-1": 50, "percent_of_modes": [1, 4, 5, 8, 10, 10, 8, 7, 5, 7, 6, 4, 1, 4, 0, 5, 4, 6, 2], "percent_imaginary": 3.8}, "mean_frequency_cm-1": null, "zero_point_energy_meV_per_atom": null, "vibrational_entropy_J_per_K_mol_atoms": null, "isochoric_heat_capacity_J_per_K_mol_atoms": null}, "ground_state": {"method": "r²SCAN", "program": "our DFT code", "energy_above_hull_meV_per_atom": 90, "magnetic_order": "none"}, "notes_on_the_results": {"notes": ["There are imaginary modes at 6 of the 6 wavevectors that were calculated. The lowest calculated mode is 156i cm⁻¹ at Γ. It has 75% of its kinetic energy on O and 19% on Mg. O moves furthest. So the crystal would distort at 0 K, unless zero-point motion prevents it. Heat can make such a structure stable, which harmonic phonons can't show.", "The sums over the modes don't count as values, since they need every mode to be real. With every imaginary mode, which is 3.8% of all, taken as a real one of the same size, the sums over the zone give a mean frequency of 407 cm⁻¹, a zero-point energy of 75.6 meV per atom, and at 298 K an entropy of 18.2 and a heat capacity of 17.9 J/(K·mol of atoms). The lowest gap in the spectrum runs from 625 to 644 cm⁻¹.", "The remaining notes are on the crystal's structure and ground state.", "Another structure of this formula, one built by analogy in space group P-1, lies 56 meV per atom below the crystal."]}, "run_times": {"this_property": ["Our DFT code, r²SCAN single point (16 atoms, 128 k-points): 19 s on 4 vCPUs (AMD EPYC).", "Our DFT code, r²SCAN single point, 122 runs: from 7 s (16 atoms, 128 k-points) to 36 s (32 atoms, 64 k-points) on 16 vCPUs (AMD EPYC), summing to 39 min.", "Our DFT code, r²SCAN DFPT permittivity and Born charges with their ground state (16 atoms, 63 k-points, further k-points of its own for the field's response): 16 s on 16 vCPUs (AMD EPYC).", "phonopy, phonon spectrum and thermal properties from given force constants (16 atoms): 5 s on 4 vCPUs (AMD EPYC).", "phonopy, phonon density of states from given force constants (16 atoms): 3 s on 4 vCPUs (AMD EPYC).", "phonopy, phonon dispersion from given force constants (16 atoms): 1 s on 4 vCPUs (AMD EPYC).", "Together these used 11 vCPU-hours."]}}